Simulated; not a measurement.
{"film": "amorphous Ga₂O₃", "defect": "an oxygen vacancy", "series": "Oxygen vacancies in amorphous Ga₂O₃, from site to site", "method": "Plane-wave PAW DFT in our DFT code, at the one k-point (¼, ¼, ¼) and at the film's own fixed lattice. r²SCAN found the structures, with the middle of a smooth cutoff at 330 eV in the searches and then at 540 eV. HSE06, DD-PBE0 and HISS are single points at those structures, at 510 eV. DD-PBE0 has 1/ε∞ = 0.307 of exact exchange, by the film's calculated ε∞, and HISS is a double range-separated hybrid. An even number of electrons was relaxed without spin, and then tested for a lower magnetic state in r²SCAN, but in the hybrids only at saddles with a narrow gap. \"HSE06, relaxed\" is no single point, but has each structure converged again in HSE06. At each charge DFT relaxed starting structures about the site, and for a full shell that stayed there a learned potential proposed more. The lowest form at the site was taken, which needn't be the lowest in the cell. Where hops were searched, it then settled, step by step, into any lower minimum that it reaches with its electrons kept, either over less than 0.2 eV or, if that minimum is no hop away, by a way no higher than its lowest hop. Values are for the settled form unless they say otherwise. A vacancy lies at that O site of the perfect film which is left over when all O are matched to those by the least movement, so it can move while trapped electrons stay on some of the same metals. An ionised one often settles at another site, and its main level then includes that move. Annealing, which wasn't done, would let an ionised one find lower sites and the glass close up further about it, and so raise its levels. A hop moves an O or H by over 1.5 Å to another site, or changes what an H is bonded to. It keeps any trapped electrons at every minimum and saddle on its way, and in r²SCAN has a barrier back of at least 0.15 eV. Its barrier is r²SCAN's highest saddle over the start, with no zero-point energy or correction for images. Where it has several, those within 0.1 eV of that one were tested too, and some lower ones, as where its prefactor is large. Its rate adds the waiting time over any of them that lengthens the wait by a quarter or more in some method. An untested one may still be the slowest. A rate is along that one way, and counts no time in any minimum but the start. A hop's end may fall further. A single hop may be undone, so these aren't the activation energies of diffusion. Climbing-image nudged elastic bands (NEBs) ran towards the likeliest neighbouring minima. A saddle was sought at each hump, and any that converged was relaxed down both sides, until saddles, or NEBs with no hump, joined the two ends, or a few rounds had run. The lowest hops found are given, with each sort of end in turn. Rates are from harmonic transition-state theory with quantum modes and no thermal expansion, times Skodje and Truhlar's tunnelling factor for a parabolic barrier. A prefactor is one saddle's rate divided by exp(−barrier/kT), so it includes the zero-point energy, which the barrier leaves out. Every method's rate has r²SCAN's prefactor, in which any other mode within 15 cm⁻¹ of zero counts as 15. The modes are the whole cell's, at the lower cutoff. Structures and charges are r²SCAN's. In, Ga and Zn count as bonded to O within 2.65, 2.35 and 2.5 Å, and to H within 2.45, 2.2 and 2.25. A bond to O is broken or made if it passes that by 0.15 Å on both sides. Coordinates are in Å from the O, the vacant site, the H or the middle of two H.", "film's_making": "The film is modelled by 8 cubic, periodic and stoichiometric cells of 180 atoms, with no surface and no hydrogen of their own. A learned potential cooled each from a melt, at 10 K/ps from 1,900 to 700 K, at no pressure. r²SCAN relaxed the cells to zero pressure, though a cube keeps a shear stress of about 1 GPa, and aged them: it put a vacancy (neutral, and +2) or a proton at each O, or a hydride beside each metal atom, relaxed, undid that and relaxed again, and kept any form that was over 0.04 eV lower with no O–O or metal–metal bond. A wider search can still find lower ones. A sputtered or ALD film isn't made so, and its structure may differ.", "known_errors": "At 34 sites r²SCAN's search was repeated with twice the effort and another seed. Of their 50 lowest barriers, 37 stayed within 0.05 eV. The rest moved by a median of 24%, and three several-fold, mostly as the defect began in another form. At the full cutoff and with opposite finite differences, 12 hops' r²SCAN prefactors moved by 0.08 of a decade (root mean square; 20%), but the harmonic approximation itself wasn't tested. Converged again in cells eight times as large, in r²SCAN at the lower cutoff, 61 barriers moved by 0.10 eV (root mean square; 12% of their mean), and most where the defect rearranges the film widely. Nine more had saddles whose filled level lay over r²SCAN's conduction edge or within 0.3 eV of it, and at least four of those ionised. Even with their electrons kept at the defect, the nine fell by 25% on average (17% in HSE06 at those structures), and two by over 75%. At the same structures, 31 r²SCAN barriers differed in VASP by 0.05 eV (root mean square; 6%). Against the RPA at the same structures, 36 barriers of defects with H were on average 12% lower in r²SCAN, and 7 to 8% in HSE06 and DD-PBE0, while HISS's scattered by 12%. For 24 of bare vacancies, the root mean square difference was 5% in HSE06 and DD-PBE0, 10% in r²SCAN and 14% in HISS. ", "lab_check": "We found no measured barrier or rate that is known to be this defect's, so these values are unchecked. Models of films' anneals and transistors' drift that were built on like calculations have missed their tests against measurements.", "cell": {"atoms": "Ga72 O108", "side_Å": 12.91, "film's_density_g/cm³": 5.26}, "site": "cell 6, site 102 (Ga3), an O that was chosen at random, apart from its cell's others", "charges": [{"charge": "+2", "start": {"vacant_O_site_in_the_perfect_film": {"its_metals_(and_how_many_O_each_has)": "Ga at 1.84 Å (5 O), Ga at 1.86 Å (5 O), Ga at 1.87 Å (6 O)", "Bader_charge_e": -1.3, "electron's_potential_energy_over_the_mean_at_O_eV": 0.31}}, "search": "15 relaxations at neighbouring places, 29 NEBs and 28 saddles", "hops": [{"hop": "the vacancy moves", "saddles_on_the_way": 3, "film's_change": {"furthest_move": "O by 2.02 Å", "move_over_0.5_Å": "5 O and 1 Ga", "bonds_broken": "9 Ga–O", "bonds_made": "5 Ga–O"}, "saddle": {"its_unstable_mode_moves_most": "O", "moving_O's_metals": "Ga at 1.82 Å (5 O), Ga at 1.89 Å (5 O)", "atoms_within_3.5_Å_of_the_moving_O_xyz": "O 0.00 0.00 0.00; Ga 0.02 -0.61 1.72; Ga 1.22 1.31 -0.62; Ga 1.96 -1.47 -0.16; O 0.16 0.79 -2.38; Ga -1.59 0.84 -1.79; O 2.62 0.39 0.38; O -1.34 -2.09 1.16; O 0.55 2.77 0.43; O 0.87 0.82 2.66; O 1.45 -1.84 1.82; Ga -2.72 -1.13 0.40; O -2.56 -0.67 -1.38; O -1.88 2.39 -0.92; Ga -1.28 2.84 0.73; O 2.30 -1.07 -2.01; O 1.05 -3.12 -0.29; O -0.31 -2.01 -2.64; O -1.21 -0.38 3.14", "imaginary_wavenumber_cm⁻¹": 132}, "end": {"metals_about_the_emptied_site": "Ga3"}, "end_over_the_start_eV": {"r²SCAN": 0.21, "HSE06": 0.21, "DD-PBE0": 0.15, "HISS": 0.01, "HSE06, relaxed": 0.22}, "barrier_eV": {"r²SCAN": 0.83, "HSE06": 0.85, "DD-PBE0": 0.85, "HISS": 0.84, "HSE06, relaxed": 0.87}, "barrier's_range_across_methods": {"eV": 0.04, "percent_of_their_mean": 5}, "zero-point_change_eV": 0.01, "rates": {"100 °C": {"prefactor_THz": 1.3, "log10_of_the_rate_per_second": {"r²SCAN": 0.9, "HSE06": 0.7, "DD-PBE0": 0.6, "HISS": 0.7, "HSE06, relaxed": 0.3}, "range_in_decades": 0.6}, "250 °C": {"prefactor_THz": 1.4, "log10_of_the_rate_per_second": {"r²SCAN": 4.2, "HSE06": 4.0, "DD-PBE0": 3.9, "HISS": 4.0, "HSE06, relaxed": 3.7}, "range_in_decades": 0.4}, "400 °C": {"prefactor_THz": 1.5, "log10_of_the_rate_per_second": {"r²SCAN": 6.0, "HSE06": 5.8, "DD-PBE0": 5.8, "HISS": 5.9, "HSE06, relaxed": 5.6}, "range_in_decades": 0.3}}}, {"hop": "the vacancy moves", "saddles_on_the_way": 3, "film's_change": {"furthest_move": "O by 2.34 Å", "move_over_0.5_Å": "9 O and 3 Ga", "bonds_broken": "9 Ga–O", "bonds_made": "7 Ga–O"}, "saddle": {"its_unstable_mode_moves_most": "O", "moving_O's_metals": "Ga at 1.76 Å (4 O), Ga at 1.77 Å (5 O)", "atoms_within_3.5_Å_of_the_moving_O_xyz": "O 0.00 0.00 0.00; Ga 0.67 -1.05 -1.24; Ga -1.49 0.58 0.75; O 1.66 1.82 -0.47; O -0.50 1.91 1.75; O -2.48 -1.07 0.33; Ga 0.16 2.34 -1.43; O 2.41 -1.23 -0.50; O -0.39 -2.54 -1.20; Ga 1.27 2.20 1.35; Ga -1.24 -2.61 0.60; O 1.04 -0.25 -2.88; O -2.80 1.62 -0.09; Ga 3.15 0.56 -0.60; O -1.12 1.70 -2.73; Ga 2.35 -2.25 1.06; O 0.72 -3.07 1.33", "imaginary_wavenumber_cm⁻¹": 174}, "end": {"metals_about_the_emptied_site": "Ga4"}, "end_over_the_start_eV": {"r²SCAN": 0.36, "HSE06": 0.39, "DD-PBE0": 0.37, "HISS": 0.27, "HSE06, relaxed": 0.36}, "barrier_eV": {"r²SCAN": 1.32, "HSE06": 1.32, "DD-PBE0": 1.3, "HISS": 1.19, "HSE06, relaxed": 1.34}, "barrier's_range_across_methods": {"eV": 0.14, "percent_of_their_mean": 11}, "zero-point_change_eV": 0.0, "rates": {"100 °C": {"prefactor_THz": 82.0, "log10_of_the_rate_per_second": {"r²SCAN": -3.9, "HSE06": -3.9, "DD-PBE0": -3.7, "HISS": -2.2, "HSE06, relaxed": -4.1}, "range_in_decades": 1.9}, "250 °C": {"prefactor_THz": 99.0, "log10_of_the_rate_per_second": {"r²SCAN": 1.3, "HSE06": 1.3, "DD-PBE0": 1.5, "HISS": 2.5, "HSE06, relaxed": 1.1}, "range_in_decades": 1.4}, "400 °C": {"prefactor_THz": 110.0, "log10_of_the_rate_per_second": {"r²SCAN": 4.2, "HSE06": 4.2, "DD-PBE0": 4.3, "HISS": 5.1, "HSE06, relaxed": 4.0}, "range_in_decades": 1.1}}}, {"hop": "the vacancy moves", "saddles_on_the_way": 4, "at_the_highest": "a rearrangement on the way", "film's_change": {"furthest_move": "O by 2.01 Å", "move_over_0.5_Å": "5 O and 2 Ga", "bonds_broken": "4 Ga–O", "bonds_made": "7 Ga–O"}, "saddle": {"its_unstable_mode_moves_most": "Ga", "moving_O's_metals": "Ga at 1.87 Å (4 O), Ga at 1.97 Å (6 O)", "atoms_within_3.5_Å_of_the_moving_O_xyz": "O 0.00 0.00 0.00; Ga 0.80 0.83 -1.47; Ga 1.49 0.19 1.28; Ga 0.58 -2.29 0.10; O 2.28 0.96 -0.31; O 1.21 -1.68 1.65; O 1.66 -1.83 -1.32; O -0.30 2.93 -0.27; O 0.81 -0.11 -3.09; O -2.69 -1.77 0.06; O -1.73 -0.13 2.76; O 0.91 0.12 3.33", "imaginary_wavenumber_cm⁻¹": 101}, "end": {"metals_about_the_emptied_site": "Ga3"}, "end_over_the_start_eV": {"r²SCAN": 1.34, "HSE06": 1.39, "DD-PBE0": 1.41, "HISS": 1.51, "HSE06, relaxed": 1.41}, "barrier_eV": {"r²SCAN": 1.62, "HSE06": 1.64, "DD-PBE0": 1.68, "HISS": 1.78, "HSE06, relaxed": 1.66}, "barrier's_range_across_methods": {"eV": 0.16, "percent_of_their_mean": 10}, "zero-point_change_eV": -0.02, "rates": {"100 °C": {"prefactor_THz": 3.7, "log10_of_the_rate_per_second": {"r²SCAN": -9.3, "HSE06": -9.6, "DD-PBE0": -10.1, "HISS": -11.5, "HSE06, relaxed": -9.9}, "range_in_decades": 2.2}, "250 °C": {"prefactor_THz": 3.5, "log10_of_the_rate_per_second": {"r²SCAN": -3.1, "HSE06": -3.3, "DD-PBE0": -3.6, "HISS": -4.6, "HSE06, relaxed": -3.5}, "range_in_decades": 1.6}, "400 °C": {"prefactor_THz": 3.4, "log10_of_the_rate_per_second": {"r²SCAN": 0.4, "HSE06": 0.2, "DD-PBE0": 0.0, "HISS": -0.8, "HSE06, relaxed": 0.1}, "range_in_decades": 1.2}}}]}, {"charge": "0", "start": {"vacant_O_site_in_the_perfect_film": {"its_metals_(and_how_many_O_each_has)": "Ga at 1.84 Å (5 O), Ga at 1.86 Å (5 O), Ga at 1.87 Å (6 O)", "Bader_charge_e": -1.3, "electron's_potential_energy_over_the_mean_at_O_eV": 0.31}, "trapped_electrons": {"of_the_highest_filled_level": "Ga with 3 O has 20% (and gains 0.69 e), Ga with 4 O has 11% (and gains 0.31 e), Ga with 5 O has 10% (and gains 0.30 e)", "closest_of_those_metals": "Ga–Ga at 2.62 Å, against 2.95 in the perfect film"}}, "search": "16 relaxations at neighbouring places, 15 NEBs and 17 saddles", "ionising": "It can give electrons to the conduction band. In r²SCAN the lowest such way found has its top 0.71 eV over the start. That is only an upper bound, and has no rate, since the band lies well over its true edge at this k-point.", "hops": "None with a converged saddle and its electrons trapped all the way was found within about 3.5 eV, which doesn't show that there is none."}], "note_on_the_runs": "A run of rough relaxations has up to four, with the time of all and the steps of the longest.", "run_times": ["rough r²SCAN relaxations of a search, in our DFT code, 8 runs (179 atoms): 345 to 511 s each on 8 vCPUs (AMD EPYC).", "rough r²SCAN bands, with their saddles and descents, in our DFT code, 44 runs (179 atoms): 219 to 2,036 s each on 8 vCPUs (AMD EPYC, Intel Xeon).", "r²SCAN saddle search and single point, in our DFT code, 4 runs (179 atoms): 274 to 1,095 s each on 8 vCPUs (AMD EPYC).", "single points in HSE06, DD-PBE0, HISS, with the search for lower states, in our DFT code, 6 runs (179 atoms): 35 to 61 s each on one H200.", "HSE06 saddle search and single point, in our DFT code, 3 runs (179 atoms): 23 to 35 s each on one H200.", "r²SCAN relaxation and single point, in our DFT code, 3 runs (179 atoms): 209 to 276 s each on 8 vCPUs (AMD EPYC).", "HSE06 relaxation and single point, in our DFT code, 3 runs (179 atoms): 19 to 38 s each on one H200.", "the whole cell's rough r²SCAN force constants, by finite differences, in our DFT code, 4 runs (179 atoms): 154 to 216 s each on one H200."]}